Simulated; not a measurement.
{"material": "R-3m RbSmS₂(10-14) on Imma Zn₂SnO₄(001) [spinel (100)]", "family": "junctions of semiconductors and insulators", "design": {"substrate": "Zn2SnO4", "film": "RbSmS2", "fit": 1}, "method": "One abrupt interface between two stoichiometric slabs in vacuum, at 0 K, with the film strained to the substrate. Indices are on the axes of each space group's standard setting. Each crystal was relaxed beforehand in r²SCAN+rVV10 in VASP. The learned potential PET-MAD ranked its faces and endings, and with D3 chose the arrangement, and but for magnetic metals and some other magnets set the film's thinning and inner displacements and each slab's far face, which DFT holds as they are. r²SCAN+rVV10 in our DFT code (PAW, 480 eV, dipole correction) relaxed up to 6 Å on each side of the interface, and the same atoms of each slab alone, for up to three pairs of endings. The values are those of the pair with the highest work of separation less the cost of its two cuts, which is the potential's less what the bare slabs gain in DFT. Band edges are those of the unstrained bulk crystals in HSE06, plus any spin–orbit shift from r²SCAN in VASP, lined up by the atoms' potentials in each slab's middle, and followed to the interface along any field there.", "check_against_measurements": {"summary": "The valence offsets were compared with published measurements on 103 pairs, whatever face was measured, and the conduction offsets on 40, many of them derived from measured gaps. They were 0.91 and 0.93 eV off (root mean square). Half of the valence offsets were within 0.38 eV, but 19 missed by over 1 eV, and the worst by 3.9 eV. Sorted afterwards, those with a face that is said to be made neutral by a partly filled plane, or with a warning of a field, did no better than predicting no change, and those with a gap of over 6 eV were about 1.2 eV off. The work and the dipole are unchecked. About a fifth of the library was added after this comparison: most of its magnets, ordered alloys and semimetals, every crystal of over 24 atoms, and those with Pr, Nd or a noble gas.", "properties": {"valence offset": {"bar": "missed, with a mean error in a change of 0.92 eV, against a bar of 0.35 and 1.76 for predicting no change", "least_change_taken_as_resolved": "0.95 eV"}, "conduction offset": {"bar": "missed, with a mean error in a change of 0.70 eV, against a bar of 0.35 and 1.42 for predicting no change", "least_change_taken_as_resolved": "0.95 eV"}}}, "known_limit": "Where our DFT code holds a lanthanide's 4f shell in the core, it uses pslibrary's PAW files with an added f projector. That projector was set by agreement with VASP, so a repeat in VASP isn't wholly independent. Our DFT code often warns that a k-mesh, which is shifted off Γ, lacks the crystal's symmetry. For 107 bulk crystals with that warning, the HSE06 gaps were within 0.1 eV of VASP's. Its effect on the slabs is untested.", "warnings": ["The 4f electrons of Sm are held in the core, as for a trivalent atom, by pslibrary's PAW files with an added f projector that was set by agreement with VASP.", "Zn₂SnO₄ is a small ordered cell, which stands for a crystal whose mixed atoms are usually disordered. Its gap and band edges may differ from a random one's by a few tenths of an eV.", "Nothing tests how far the two crystals would react in time, or whether this interface could be grown. Other faces, endings or oxygen contents can give very different values."], "caution": "Some of these results are doubtful; see the notes after them.", "substrate": {"formula": "Zn2SnO4", "space_group": "Imma", "lattice_lengths_A": [5.984, 6.236, 8.66], "face": "(001)", "cells_in_the_ending": 1, "outer_planes_before_relaxing": "Zn, Zn₂O₄ at 0.9 Å, Zn at 1.9 Å", "on_the_relaxed_bare_face": "each element's outermost atom lies at a depth of 0.0 Å for Zn, 0.0 Å for O and 2.5 Å for Sn", "hse06_gap_eV": 2.82, "r2scan_rvv10_gap_without_spin_orbit_coupling_eV": 1.53, "spin_orbit_coupling_included": true, "bare_ionisation_energy_eV": 6.92, "bare_electron_affinity_eV": 4.1}, "film": {"formula": "RbSmS2", "space_group": "R-3m", "lattice_lengths_A": [4.138, 4.138, 22.897], "face": "(10-14)", "cells_in_the_ending": 1, "outer_planes_before_relaxing": "RbSmS, S at 0.4 Å", "on_the_relaxed_bare_face": "each element's outermost atom lies at a depth of 0.0 Å for Rb, 0.0 Å for S and 0.4 Å for Sm", "note": "The lattice lengths are the unstrained crystal's, and the bare levels the strained film's.", "hse06_gap_eV": 3.09, "r2scan_rvv10_gap_without_spin_orbit_coupling_eV": 2.55, "spin_orbit_coupling_included": true, "bare_ionisation_energy_eV": 5.17, "bare_electron_affinity_eV": 2.09}, "fit": "2 cells of RbSmS₂(10-14) on 2 of Zn₂SnO₄(001), with [20-2-1] along [110], in 74.6 Å² and 216 atoms; the film is strained by +4.9% and −4.5% in the plane and +0.3% along its normal", "values": {"valence_offset_eV": 1.36, "conduction_offset_eV": 1.63, "work_of_separation_J_per_m2": 1.24, "shortest_distance_across_A": 2.21, "interface_dipole_eV": -0.39, "alignment": "staggered (type II), with the lower conduction edge in Zn₂SnO₄ and the higher valence edge in RbSmS₂"}, "standard_errors": {}, "definitions": {"valence_offset_eV": "The film's valence edge less the substrate's.", "conduction_offset_eV": "The film's conduction edge less the substrate's.", "work_of_separation_J_per_m2": "The energy to part the interface into two relaxed slabs, with the film still strained.", "shortest_distance_across_A": "The shortest distance between an atom of the substrate and one of the film.", "interface_dipole_eV": "How far joining raises the film's levels against the substrate's, from where a common vacuum level puts them."}, "search": ["the learned potential PET-MAD, with D3's dispersion, relaxed 32 placings of 2 pairs of endings, and has a work of separation of 1.24 J/m² for this one", "Zn₂SnO₄ ends, before relaxing and in one cell of its face, in Zn, Zn₂O₄ at 0.9 Å, Zn at 1.9 Å", "RbSmS₂ ends, before relaxing and in one cell of its face, in RbSmS, S at 0.4 Å", "Zn₂SnO₄'s indices are on its ordered cell's axes, and its (001) is the (100) face of its parent spinel", "the potential has no spin, and was given Y in place of Sm"], "other_endings": ["in the same DFT with Zn₂SnO₄ ending in Sn₂O₄, Zn at 1.2 Å, Zn₂O₄ at 2.2 Å, which ranks 0.40 J/m² behind: valence offset +0.73 eV, conduction offset +1.00 eV, dipole −0.87 eV and work of separation 0.84 J/m², with a bare ionisation energy of 6.77 eV for Zn₂SnO₄ and Sm–O nearest across (its joined cell's furthest atom, of Rb, moved 0.56 Å; less sure, for states deep in a bare slab's gap)"], "bonding": "shortest distance across 2.21 Å (S–Zn, the film's atom first); contacts within 1.17 times their covalent radii and 0.7 Å of both atoms' shortest: S–Zn 5.4 per nm² at 2.21–2.42 Å, Sm–O 4.0 per nm² at 2.39–2.52 Å, Rb–O 5.4 per nm² at 3.13–3.20 Å, Rb–Zn 2.7 per nm² at 3.29–3.70 Å, Sm–Zn 1.3 per nm² at 3.31 Å", "structure": {"cell_A": [[5.984, 6.236, 0.0], [-5.984, 6.236, 0.0], [0.0, 0.0, 56.0]], "symbols": "O O Sn Sn O O Zn O O Zn Zn O O Zn O O Sn Sn O O Zn O O Zn Zn O O Zn O O Sn Sn O O Zn O O Zn Zn O O Zn O O Sn Sn O O Zn O O Zn Zn O O Zn O O Sn Sn O O Zn O O Zn Zn O O Zn O O Sn Sn O O Zn O O Zn Zn O O Zn O O Sn Sn O O Zn O O Zn Zn O O Zn O O Sn Sn O O Zn O O Zn Zn O O Zn O O Sn Sn O O Zn O O Zn Zn O O Zn O O Sn Sn O O Zn O O Zn Zn O O Zn O O Sn Sn O O Zn O O Zn Zn O O Zn O O Sn Sn O O Zn O O Zn Zn O O Zn S Rb Sm S S Rb Sm S S Rb Sm S S Rb Sm S S Rb Sm S S Rb Sm S S Rb Sm S S Rb Sm S S Rb Sm S S Rb Sm S S Rb Sm S S Rb Sm S", "substrate_atoms": 168, "positions_from_the_learned_potential_A": [[-1.34, 10.91, 7.12], [1.34, 4.68, 7.12], [-0.0, 12.47, 7.33], [-0.0, 3.12, 7.33], [1.32, 1.56, 7.18], [-1.32, 7.79, 7.18], [2.99, 4.67, 8.3], [-0.0, 0.1, 9.33], [-0.0, 3.01, 9.33], [-4.46, 7.79, 9.33], [-1.53, 7.79, 9.32], [-3.0, 9.27, 9.45], [-3.0, 6.32, 9.45], [-0.0, 4.68, 10.36], [-4.38, 7.79, 11.49], [-1.6, 7.79, 11.5], [-2.99, 9.35, 11.5], [-2.99, 6.24, 11.5], [4.38, 4.68, 11.54], [1.6, 4.68, 11.54], [0.0, 1.56, 12.72], [2.99, 3.22, 13.54], [2.99, 6.13, 13.54], [-1.5, 10.91, 13.67], [1.5, 4.68, 13.67], [0.0, 6.13, 13.79], [0.0, 3.22, 13.79], [-2.99, 7.79, 14.61], [-1.4, 10.91, 15.83], [1.4, 4.68, 15.83], [-5.98, 6.24, 15.83], [0.0, 3.12, 15.83], [1.4, 1.56, 15.84], [-1.4, 7.79, 15.84], [2.99, 4.68, 17.05], [0.0, 0.11, 17.87], [0.0, 3.01, 17.87], [-4.49, 7.79, 18.0], [-1.5, 7.79, 18.0], [-2.99, 9.25, 18.12], [-2.99, 6.34, 18.12], [0.0, 4.68, 18.94], [-4.39, 7.79, 20.16], [-1.59, 7.79, 20.16], [-2.99, 9.35, 20.16], [-2.99, 6.24, 20.16], [4.39, 4.68, 20.17], [1.59, 4.68, 20.17], [0.0, 1.56, 21.38], [2.99, 3.22, 22.2], [2.99, 6.13, 22.2], [-1.5, 10.91, 22.33], [1.5, 4.68, 22.33], [0.0, 6.13, 22.45], [0.0, 3.22, 22.45], [-2.99, 7.79, 23.27], [-1.4, 10.91, 24.49], [1.4, 4.68, 24.49], [-5.98, 6.24, 24.49], [0.0, 3.12, 24.49], [1.4, 1.56, 24.5], [-1.4, 7.79, 24.5], [2.99, 4.68, 25.71], [-0.0, 0.13, 26.53], [-0.01, 3.01, 26.53], [-4.48, 7.77, 26.69], [-1.57, 7.72, 26.62], [-3.0, 9.24, 26.77], [-3.04, 6.28, 26.91], [-0.09, 4.67, 27.54], [-4.38, 7.81, 28.88], [-1.62, 7.78, 28.73], [-2.94, 9.38, 28.8], [-3.01, 6.24, 29.02], [-1.5, 10.89, 28.78], [1.61, 4.7, 28.68], [-0.1, 1.38, 30.01], [2.96, 3.46, 30.82], [2.7, 6.25, 30.78], [4.05, 5.13, 31.63], [1.23, 4.67, 30.65], [-0.21, 5.94, 31.05], [0.23, 2.97, 31.18], [-4.06, 8.17, 31.63], [-1.34, 4.68, 7.12], [1.34, 10.91, 7.12], [-0.0, 6.23, 7.33], [-0.0, 9.36, 7.33], [1.32, 7.79, 7.18], [-1.32, 1.56, 7.18], [-2.99, 4.67, 8.3], [-0.0, 6.34, 9.33], [-0.0, 9.25, 9.33], [1.52, 7.79, 9.33], [4.45, 7.79, 9.32], [2.99, 9.27, 9.45], [2.99, 6.32, 9.45], [-0.0, 10.91, 10.36], [1.6, 7.79, 11.49], [4.38, 7.79, 11.5], [2.99, 9.35, 11.5], [2.99, 6.24, 11.5], [-1.6, 4.68, 11.54], [-4.38, 4.68, 11.54], [0.0, 7.79, 12.72], [-2.99, 3.22, 13.54], [-2.99, 6.13, 13.54], [-1.5, 4.68, 13.67], [-4.49, 4.68, 13.67], [0.0, 12.37, 13.79], [0.0, 9.46, 13.79], [2.99, 7.79, 14.61], [-1.4, 4.68, 15.83], [1.4, 10.91, 15.83], [0.0, 6.24, 15.83], [0.0, 9.35, 15.83], [1.4, 7.79, 15.84], [-1.4, 1.56, 15.84], [-2.99, 4.68, 17.05], [0.0, 6.34, 17.87], [0.0, 9.25, 17.87], [1.5, 7.79, 18.0], [-1.5, 1.56, 18.0], [2.99, 9.25, 18.12], [2.99, 6.34, 18.12], [0.0, 10.91, 18.94], [1.59, 7.79, 20.16], [4.39, 7.79, 20.16], [-2.99, 3.12, 20.16], [2.99, 6.24, 20.16], [-1.59, 4.68, 20.17], [-4.39, 4.68, 20.17], [0.0, 7.79, 21.38], [-2.99, 3.22, 22.2], [-2.99, 6.13, 22.2], [-1.5, 4.68, 22.33], [-4.49, 4.68, 22.33], [0.0, 12.37, 22.45], [0.0, 9.46, 22.45], [2.99, 7.79, 23.27], [-1.4, 4.68, 24.49], [1.4, 10.91, 24.49], [0.0, 6.24, 24.49], [0.0, 9.35, 24.49], [1.4, 7.79, 24.5], [-1.4, 1.56, 24.5], [-2.99, 4.68, 25.71], [-0.02, 6.35, 26.53], [-0.0, 9.22, 26.52], [1.52, 7.81, 26.62], [-1.51, 1.6, 26.61], [2.99, 9.28, 26.82], [3.02, 6.35, 26.74], [0.04, 10.92, 27.44], [1.65, 7.78, 28.74], [4.39, 7.8, 28.78], [-2.97, 3.16, 28.87], [3.07, 6.22, 28.76], [-1.62, 4.7, 28.9], [-4.45, 4.66, 28.9], [-0.0, 7.39, 29.69], [-2.92, 3.21, 30.92], [-2.89, 6.67, 31.07], [-1.34, 4.25, 31.41], [0.16, 10.53, 30.31], [-0.23, 12.23, 31.08], [0.1, 8.78, 31.12], [1.99, 7.97, 31.58], [0.22, 3.22, 48.86], [-0.06, 12.2, 48.88], [-3.11, 9.04, 48.42], [-0.3, 8.81, 48.39], [-3.07, 9.1, 45.81], [-0.32, 2.55, 45.67], [2.72, 5.72, 45.66], [-0.53, 11.65, 45.42], [2.63, 5.58, 42.92], [-3.59, 8.5, 42.68], [-0.6, 11.62, 42.68], [-3.83, 5.18, 42.44], [-0.59, 11.58, 39.87], [2.16, 5.14, 39.63], [-0.83, 2.02, 39.63], [-4.06, 8.06, 39.4], [-0.88, 2.0, 36.91], [-1.12, 11.03, 36.71], [-4.04, 7.9, 36.67], [-1.37, 7.61, 36.51], [-4.02, 8.01, 33.91], [-1.21, 1.49, 33.52], [1.64, 4.57, 33.95], [-1.69, 10.57, 33.67], [-2.77, 6.34, 48.86], [2.93, 9.08, 48.88], [-0.11, 5.92, 48.42], [2.69, 5.69, 48.39], [-0.08, 5.98, 45.81], [-3.31, 5.67, 45.67], [-0.27, 8.84, 45.66], [2.47, 8.53, 45.42], [-0.36, 8.7, 42.92], [-0.6, 5.38, 42.68], [2.39, 8.5, 42.68], [-0.84, 2.06, 42.44], [2.4, 8.46, 39.87], [-0.83, 8.26, 39.63], [-3.82, 5.14, 39.63], [-1.07, 4.94, 39.4], [-3.93, 5.11, 36.9], [1.85, 8.01, 36.69], [-1.2, 4.93, 36.65], [1.59, 4.56, 36.51], [-1.16, 4.79, 33.8], [-4.41, 4.76, 33.25], [-1.15, 7.38, 32.48], [1.46, 7.31, 33.67]], "relaxed_positions_A": [[-1.34, 10.91, 7.12], [1.34, 4.68, 7.12], [-0.0, 12.47, 7.33], [-0.0, 3.12, 7.33], [1.32, 1.56, 7.18], [-1.32, 7.79, 7.18], [2.99, 4.67, 8.3], [-0.0, 0.1, 9.33], [-0.0, 3.01, 9.33], [-4.46, 7.79, 9.33], [-1.53, 7.79, 9.32], [-3.0, 9.27, 9.45], [-3.0, 6.32, 9.45], [-0.0, 4.68, 10.36], [-4.38, 7.79, 11.49], [-1.6, 7.79, 11.5], [-2.99, 9.35, 11.5], [-2.99, 6.24, 11.5], [4.38, 4.68, 11.54], [1.6, 4.68, 11.54], [0.0, 1.56, 12.72], [2.99, 3.22, 13.54], [2.99, 6.13, 13.54], [-1.5, 10.91, 13.67], [1.5, 4.68, 13.67], [0.0, 6.13, 13.79], [0.0, 3.22, 13.79], [-2.99, 7.79, 14.61], [-1.4, 10.91, 15.83], [1.4, 4.68, 15.83], [-5.98, 6.24, 15.83], [0.0, 3.12, 15.83], [1.4, 1.56, 15.84], [-1.4, 7.79, 15.84], [2.99, 4.68, 17.05], [0.0, 0.11, 17.87], [0.0, 3.01, 17.87], [-4.49, 7.79, 18.0], [-1.5, 7.79, 18.0], [-2.99, 9.25, 18.12], [-2.99, 6.34, 18.12], [0.0, 4.68, 18.94], [-4.39, 7.79, 20.16], [-1.59, 7.79, 20.16], [-2.99, 9.35, 20.16], [-2.99, 6.24, 20.16], [4.39, 4.68, 20.17], [1.59, 4.68, 20.17], [0.0, 1.56, 21.38], [2.99, 3.22, 22.2], [2.99, 6.13, 22.2], [-1.5, 10.91, 22.33], [1.5, 4.68, 22.33], [0.0, 6.13, 22.45], [0.0, 3.22, 22.45], [-2.99, 7.79, 23.27], [-1.4, 10.91, 24.49], [1.4, 4.68, 24.49], [-5.98, 6.24, 24.49], [0.0, 3.12, 24.49], [1.4, 1.56, 24.5], [-1.4, 7.79, 24.5], [2.99, 4.68, 25.71], [-0.0, 0.13, 26.52], [-0.01, 3.0, 26.52], [-4.48, 7.77, 26.7], [-1.57, 7.73, 26.63], [-3.0, 9.24, 26.77], [-3.04, 6.28, 26.9], [-0.08, 4.67, 27.56], [-4.38, 7.81, 28.85], [-1.62, 7.78, 28.72], [-2.94, 9.37, 28.81], [-3.01, 6.24, 29.03], [-1.51, 10.9, 28.77], [1.61, 4.69, 28.67], [-0.11, 1.4, 29.99], [2.96, 3.46, 30.82], [2.71, 6.24, 30.78], [4.06, 5.12, 31.63], [1.21, 4.67, 30.65], [-0.2, 5.96, 31.06], [0.22, 2.97, 31.17], [-4.08, 8.15, 31.62], [-1.34, 4.68, 7.12], [1.34, 10.91, 7.12], [-0.0, 6.23, 7.33], [-0.0, 9.36, 7.33], [1.32, 7.79, 7.18], [-1.32, 1.56, 7.18], [-2.99, 4.67, 8.3], [-0.0, 6.34, 9.33], [-0.0, 9.25, 9.33], [1.52, 7.79, 9.33], [4.45, 7.79, 9.32], [2.99, 9.27, 9.45], [2.99, 6.32, 9.45], [-0.0, 10.91, 10.36], [1.6, 7.79, 11.49], [4.38, 7.79, 11.5], [2.99, 9.35, 11.5], [2.99, 6.24, 11.5], [-1.6, 4.68, 11.54], [-4.38, 4.68, 11.54], [0.0, 7.79, 12.72], [-2.99, 3.22, 13.54], [-2.99, 6.13, 13.54], [-1.5, 4.68, 13.67], [-4.49, 4.68, 13.67], [0.0, 12.37, 13.79], [0.0, 9.46, 13.79], [2.99, 7.79, 14.61], [-1.4, 4.68, 15.83], [1.4, 10.91, 15.83], [0.0, 6.24, 15.83], [0.0, 9.35, 15.83], [1.4, 7.79, 15.84], [-1.4, 1.56, 15.84], [-2.99, 4.68, 17.05], [0.0, 6.34, 17.87], [0.0, 9.25, 17.87], [1.5, 7.79, 18.0], [-1.5, 1.56, 18.0], [2.99, 9.25, 18.12], [2.99, 6.34, 18.12], [0.0, 10.91, 18.94], [1.59, 7.79, 20.16], [4.39, 7.79, 20.16], [-2.99, 3.12, 20.16], [2.99, 6.24, 20.16], [-1.59, 4.68, 20.17], [-4.39, 4.68, 20.17], [0.0, 7.79, 21.38], [-2.99, 3.22, 22.2], [-2.99, 6.13, 22.2], [-1.5, 4.68, 22.33], [-4.49, 4.68, 22.33], [0.0, 12.37, 22.45], [0.0, 9.46, 22.45], [2.99, 7.79, 23.27], [-1.4, 4.68, 24.49], [1.4, 10.91, 24.49], [0.0, 6.24, 24.49], [0.0, 9.35, 24.49], [1.4, 7.79, 24.5], [-1.4, 1.56, 24.5], [-2.99, 4.68, 25.71], [-0.02, 6.35, 26.52], [-0.0, 9.23, 26.51], [1.51, 7.81, 26.64], [-1.52, 1.6, 26.62], [2.99, 9.28, 26.81], [3.02, 6.35, 26.74], [0.04, 10.92, 27.45], [1.64, 7.78, 28.74], [4.38, 7.8, 28.76], [-2.97, 3.15, 28.86], [3.06, 6.22, 28.76], [-1.62, 4.7, 28.87], [-4.45, 4.66, 28.89], [-0.02, 7.4, 29.73], [-2.89, 3.2, 30.9], [-2.93, 6.64, 31.04], [-1.35, 4.3, 31.43], [0.2, 10.55, 30.32], [-0.24, 12.25, 31.06], [0.14, 8.81, 31.12], [2.0, 7.97, 31.59], [0.21, 3.17, 48.96], [-0.07, 12.16, 48.99], [-3.12, 8.99, 48.52], [-0.31, 8.76, 48.49], [-3.08, 9.05, 45.91], [-0.33, 2.5, 45.77], [2.71, 5.67, 45.77], [-0.54, 11.6, 45.52], [2.62, 5.54, 43.02], [-3.6, 8.45, 42.78], [-0.61, 11.57, 42.78], [-3.84, 5.14, 42.54], [-0.6, 11.53, 39.97], [2.15, 5.09, 39.74], [-0.84, 1.97, 39.73], [-4.08, 8.01, 39.5], [-0.88, 1.96, 36.92], [-1.11, 11.01, 36.77], [-4.03, 7.87, 36.73], [-1.31, 7.62, 36.52], [-3.96, 7.95, 33.88], [-1.17, 1.47, 33.53], [1.66, 4.56, 33.93], [-1.6, 10.52, 33.65], [-2.78, 6.29, 48.96], [2.92, 9.04, 48.99], [-0.13, 5.88, 48.52], [2.68, 5.64, 48.49], [-0.09, 5.93, 45.91], [-3.32, 5.62, 45.77], [-0.28, 8.79, 45.77], [2.46, 8.48, 45.52], [-0.37, 8.66, 43.02], [-0.61, 5.34, 42.78], [2.38, 8.45, 42.78], [-0.85, 2.02, 42.54], [2.39, 8.41, 39.97], [-0.84, 8.21, 39.74], [-3.83, 5.09, 39.73], [-1.08, 4.89, 39.5], [-3.94, 5.06, 36.91], [1.87, 7.98, 36.77], [-1.19, 4.89, 36.71], [1.65, 4.55, 36.53], [-1.18, 4.77, 33.8], [-4.39, 4.74, 33.27], [-1.17, 7.47, 32.64], [1.53, 7.36, 33.7]], "largest_force_eV_per_A": 0.072}, "notes_on_the_results": {"warnings": ["The joined cell has rearranged, moving an atom of Zn in Zn₂SnO₄ by 1.5 Å, and another search could end elsewhere.", "The crystals have begun to react or mix, and the values include that. These atoms have lost at least half of their shortest bonds to their own crystal, and are bonded to the other: 1 O of Zn₂SnO₄ (from Zn to Sm)."]}, "run_times": ["structure search with the learned potential PET-MAD and D3 (216 atoms): 799 s on 16 vCPUs (AMD EPYC).", "r²SCAN+rVV10 potentials and edges of a bulk crystal in our DFT code, 2 runs (4 to 14 atoms): 10 to 11 s each on 16 vCPUs (AMD EPYC).", "HSE06 band edges of a bulk crystal in our DFT code (14 atoms): 15 s on 16 vCPUs (AMD EPYC).", "HSE06 band edges of a bulk crystal in our DFT code (4 atoms): 29 s on 16 vCPUs (AMD EPYC).", "r²SCAN+rVV10 relaxation of a slab in our DFT code, 5 runs (48 to 216 atoms): 45 to 987 s each on 16 vCPUs (AMD EPYC).", "r²SCAN+rVV10 single point of a slab in our DFT code, 2 runs (216 atoms): 263 to 287 s each on 60 vCPUs (AMD EPYC).", "r²SCAN+rVV10 single point of a slab in our DFT code, 3 runs (48 to 168 atoms): 37 to 339 s each on 16 vCPUs (AMD EPYC)."]}